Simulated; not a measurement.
{"title": "A surface atom desorbs with its end groups (the surface: bare rutile TiO₂(110); the earlier steps: 4 × HCl on one Ti; what leaves with it: Cl₄; the atom: Ti)", "sort": "a surface atom desorbs with its end groups", "series": [{"series": "A surface atom desorbs with its end groups (the earlier steps: 4 × HCl on one cation; what leaves with it: Cl₄)", "what_changes": "the surface and its site", "here": "bare rutile TiO₂(110); Ti"}, {"series": "A surface atom desorbs with its end groups (the surface: bare rutile TiO₂(110); the earlier steps: 4 × HX on one Ti; what leaves with it: X₄; the atom: Ti)", "what_changes": "the halogen X", "here": "Cl"}], "method": "The structures were to be converged with r²SCAN+rVV10 on a slab, in the DFT code, after any search for them with a learned potential.", "no_result": "The step wasn't searched, since the product of the earlier step *TiCl + *O + HCl(g) → *TiCl–Cl + *O–H rearranged as it relaxed. ", "run_times": ["search for the lowest product with the learned potential PET-MAD and D3(BJ), 3 runs (128 to 130 atoms): 456 to 986 s each on 16 vCPUs (AMD EPYC).", "r²SCAN+rVV10 relaxation, with the learned potential PET-MAD choosing the steps, 5 runs (126 to 130 atoms): 66 to 183 s each on 16 vCPUs (AMD EPYC).", "r²SCAN+rVV10 single point, with a search for lower electronic states, 5 runs (126 to 130 atoms): 152 to 177 s each on 16 vCPUs (AMD EPYC).", "r²SCAN+rVV10 relaxation of a molecule in the DFT code, with the learned potential PET-MAD choosing the steps (2 atoms): 11 s on 8 vCPUs (AMD EPYC).", "r²SCAN+rVV10 single point of a molecule in the DFT code, with a search for lower electronic states (2 atoms): 15 s on 8 vCPUs (AMD EPYC)."]}